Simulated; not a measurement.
{"material": "Fm-3m LiH(100) on P4₂/nmc HfO₂(001)", "family": "junctions of semiconductors and insulators", "design": {"substrate": "HfO2 P4_2/nmc", "film": "LiH", "fit": 1}, "method": "One abrupt interface between two stoichiometric slabs in vacuum, at 0 K, with the film strained to the substrate. Indices are on the axes of each space group's standard setting. Each crystal was relaxed beforehand in r²SCAN+rVV10 in VASP. The learned potential PET-MAD ranked its faces and endings, and with D3 chose the arrangement, and but for magnetic metals and some other magnets set the film's thinning and inner displacements and each slab's far face, which DFT holds as they are. r²SCAN+rVV10 in our DFT code (PAW, 480 eV, dipole correction) relaxed up to 6 Å on each side of the interface, and the same atoms of each slab alone, for up to three pairs of endings. The values are those of the pair with the highest work of separation less the cost of its two cuts, which is the potential's less what the bare slabs gain in DFT. Band edges are those of the unstrained bulk crystals in HSE06, plus any spin–orbit shift from r²SCAN in VASP, lined up by the atoms' potentials in each slab's middle, and followed to the interface along any field there.", "check_against_measurements": {"summary": "The valence offsets were compared with published measurements on 103 pairs, whatever face was measured, and the conduction offsets on 40, many of them derived from measured gaps. They were 0.91 and 0.93 eV off (root mean square). Half of the valence offsets were within 0.38 eV, but 19 missed by over 1 eV, and the worst by 3.9 eV. Sorted afterwards, those with a face that is said to be made neutral by a partly filled plane, or with a warning of a field, did no better than predicting no change, and those with a gap of over 6 eV were about 1.2 eV off. The work and the dipole are unchecked. About a fifth of the library was added after this comparison: most of its magnets, ordered alloys and semimetals, every crystal of over 24 atoms, and those with Pr, Nd or a noble gas.", "properties": {"valence offset": {"bar": "missed, with a mean error in a change of 0.92 eV, against a bar of 0.35 and 1.76 for predicting no change", "least_change_taken_as_resolved": "0.95 eV"}, "conduction offset": {"bar": "missed, with a mean error in a change of 0.70 eV, against a bar of 0.35 and 1.42 for predicting no change", "least_change_taken_as_resolved": "0.95 eV"}}}, "known_limit": "Our DFT code often warns that a k-mesh, which is shifted off Γ, lacks the crystal's symmetry. For 107 bulk crystals with that warning, the HSE06 gaps were within 0.1 eV of VASP's. Its effect on the slabs is untested.", "warnings": ["Nothing tests how far the two crystals would react in time, or whether this interface could be grown. Other faces, endings or oxygen contents can give very different values."], "caution": "Some of these results are doubtful; see the notes after them.", "substrate": {"formula": "HfO2", "space_group": "P4_2/nmc", "lattice_lengths_A": [3.564, 3.564, 5.152], "face": "(001)", "cells_in_the_ending": 1, "outer_planes_before_relaxing": "O, Hf at 1.0 Å, O at 2.1 Å, O at 2.6 Å", "on_the_relaxed_bare_face": "each element's outermost atom lies at a depth of 0.0 Å for O and 0.9 Å for Hf", "hse06_gap_eV": 6.3, "r2scan_rvv10_gap_without_spin_orbit_coupling_eV": 5.16, "spin_orbit_coupling_included": true, "bare_ionisation_energy_eV": 9.08, "bare_electron_affinity_eV": 2.78}, "film": {"formula": "LiH", "space_group": "Fm-3m", "lattice_lengths_A": [3.991, 3.991, 3.991], "face": "(100)", "cells_in_the_ending": 1, "outer_planes_before_relaxing": "LiH, LiH at 2.0 Å", "on_the_relaxed_bare_face": "each element's outermost atom lies at a depth of 0.0 Å for H and 0.1 Å for Li", "note": "The lattice lengths are the unstrained crystal's, and the bare levels the strained film's.", "hse06_gap_eV": 3.96, "r2scan_rvv10_gap_without_spin_orbit_coupling_eV": 3.59, "spin_orbit_coupling_included": false, "bare_ionisation_energy_eV": 5.19, "bare_electron_affinity_eV": 1.23}, "fit": "8 cells of LiH(100) on 5 of HfO₂(001), with [010] along [120], in 63.5 Å² and 249 atoms; the film is strained by −0.1% and −0.1% in the plane and +0.2% along its normal", "values": {"valence_offset_eV": 2.42, "conduction_offset_eV": 0.07, "work_of_separation_J_per_m2": 0.72, "shortest_distance_across_A": 1.84, "interface_dipole_eV": -1.47, "alignment": "between types I and II, as the two conduction edges are nearly level"}, "standard_errors": {}, "definitions": {"valence_offset_eV": "The film's valence edge less the substrate's.", "conduction_offset_eV": "The film's conduction edge less the substrate's.", "work_of_separation_J_per_m2": "The energy to part the interface into two relaxed slabs, with the film still strained.", "shortest_distance_across_A": "The shortest distance between an atom of the substrate and one of the film.", "interface_dipole_eV": "How far joining raises the film's levels against the substrate's, from where a common vacuum level puts them."}, "search": ["the learned potential PET-MAD, with D3's dispersion, relaxed 32 placings, and has a work of separation of 0.80 J/m² for this one", "HfO₂ ends, before relaxing and in one cell of its face, in O, Hf at 1.0 Å, O at 2.1 Å, O at 2.6 Å", "LiH ends, before relaxing and in one cell of its face, in LiH, LiH at 2.0 Å"], "other_endings": [], "bonding": "shortest distance across 1.84 Å (Li–O, the film's atom first); contacts within 1.17 times their covalent radii and 0.7 Å of both atoms' shortest: Li–O 9.4 per nm² at 1.84–2.11 Å, H–Hf 4.7 per nm² at 2.03–2.13 Å", "structure": {"cell_A": [[3.564, 7.128, 0.0], [-7.128, 3.564, 0.0], [0.0, 0.0, 50.4]], "symbols": "O Hf O O Hf O O Hf O O Hf O O Hf O O Hf O O Hf O O Hf O O Hf O O Hf O O Hf O O Hf O O Hf O O Hf O O Hf O O Hf O O Hf O O Hf O O Hf O O Hf O O Hf O O Hf O O Hf O O Hf O O Hf O O Hf O O Hf O O Hf O O Hf O O Hf O O Hf O O Hf O O Hf O O Hf O O Hf O Li H Li H Li H Li H Li H Li H Li H Li H Li H Li H Li H Li H Li H Li H Li H Li H Li H Li H Li H Li H Li H Li H Li H Li H Li H Li H Li H Li H Li H Li H Li H Li H Li H Li H Li H Li H Li H Li H Li H Li H Li H Li H Li H Li H Li H Li H Li H Li H Li H Li H Li H Li H Li H Li H Li H Li H Li H Li H Li H Li H Li H Li H Li H Li H Li H Li H Li H Li H Li H Li H Li H Li H", "substrate_atoms": 105, "positions_from_the_learned_potential_A": [[-1.81, 3.57, 7.31], [-1.8, 5.35, 8.26], [-3.59, 5.36, 9.19], [-1.8, 3.57, 9.92], [-3.59, 3.56, 10.89], [-3.57, 5.35, 11.89], [-1.78, 3.56, 12.49], [-1.78, 5.35, 13.5], [-3.56, 5.35, 14.54], [-1.78, 3.56, 15.04], [-3.56, 3.56, 16.08], [-3.56, 5.35, 17.12], [-1.78, 3.56, 17.62], [-1.78, 5.35, 18.66], [-3.57, 5.36, 19.7], [-1.77, 3.61, 20.25], [-3.55, 3.59, 21.24], [-3.45, 5.41, 22.25], [-1.63, 3.6, 22.89], [-1.78, 5.38, 23.8], [-3.48, 5.36, 24.89], [-1.81, 7.14, 7.31], [-1.8, 8.92, 8.26], [-3.59, 8.92, 9.19], [-1.8, 7.14, 9.92], [-3.59, 7.13, 10.89], [-3.57, 8.91, 11.89], [-1.78, 7.13, 12.49], [-1.78, 8.91, 13.5], [-3.56, 8.91, 14.54], [-1.78, 7.13, 15.04], [-3.56, 7.13, 16.08], [-3.56, 8.91, 17.12], [-1.78, 7.13, 17.62], [-1.78, 8.91, 18.66], [-3.57, 8.95, 19.7], [-1.78, 7.15, 20.22], [-3.54, 7.21, 21.25], [-3.16, 8.96, 22.19], [-1.58, 7.13, 22.88], [-1.59, 8.92, 23.8], [-3.28, 8.82, 24.81], [-5.37, 3.57, 7.31], [-5.37, 5.35, 8.26], [-0.02, 1.79, 9.19], [-5.37, 3.57, 9.92], [3.54, 7.13, 10.89], [-0.0, 1.78, 11.89], [-5.34, 3.56, 12.49], [-5.35, 5.35, 13.5], [0.0, 1.78, 14.54], [-5.35, 3.56, 15.04], [0.0, 0.0, 16.08], [0.0, 1.78, 17.12], [-5.35, 3.56, 17.62], [-5.35, 5.35, 18.66], [-0.0, 1.82, 19.71], [-5.33, 3.61, 20.28], [-7.11, 3.58, 21.26], [0.21, 1.83, 22.27], [-5.06, 3.61, 23.0], [-5.24, 5.42, 23.85], [0.13, 2.01, 24.85], [1.76, 3.57, 7.31], [1.76, 5.35, 8.26], [-0.02, 5.36, 9.19], [1.76, 3.57, 9.92], [-0.02, 3.56, 10.89], [-0.0, 5.35, 11.89], [-5.34, 7.13, 12.49], [1.78, 5.35, 13.5], [-0.0, 5.35, 14.54], [1.78, 3.56, 15.04], [0.0, 3.56, 16.08], [-0.0, 5.35, 17.12], [1.78, 3.56, 17.62], [1.78, 5.35, 18.66], [0.0, 5.38, 19.72], [1.8, 3.61, 20.3], [-0.0, 3.62, 21.23], [0.21, 5.37, 22.29], [-5.09, 7.25, 23.08], [1.79, 5.36, 24.13], [-0.13, 5.55, 24.89], [1.76, 7.14, 7.31], [-1.8, 1.79, 8.26], [-0.02, 8.92, 9.19], [1.76, 7.14, 9.92], [-0.02, 7.13, 10.89], [-0.0, 8.91, 11.89], [1.78, 7.13, 12.49], [-1.78, 1.78, 13.5], [-3.56, 1.78, 14.54], [1.78, 7.13, 15.04], [0.0, 7.13, 16.08], [-3.56, 1.78, 17.12], [1.78, 7.13, 17.62], [-1.78, 1.78, 18.66], [-3.57, 1.82, 19.71], [1.8, 7.16, 20.32], [-0.03, 7.11, 21.22], [-3.32, 1.76, 22.25], [2.13, 7.07, 23.14], [-1.64, 1.81, 23.81], [-3.33, 1.8, 24.88], [-1.49, 8.27, 43.03], [0.29, 7.38, 43.09], [0.29, 7.38, 41.1], [-1.49, 8.27, 41.1], [2.07, 6.49, 39.12], [0.29, 7.38, 39.12], [0.29, 7.38, 37.12], [-2.38, 2.04, 37.12], [-1.49, 8.27, 35.12], [0.29, 7.38, 35.12], [0.29, 7.38, 33.12], [-0.6, 5.6, 33.12], [-1.48, 8.26, 31.14], [0.3, 7.37, 31.19], [0.31, 7.36, 29.15], [-1.47, 8.25, 29.26], [-1.44, 8.33, 27.42], [0.33, 7.33, 27.32], [-3.27, 4.71, 43.03], [-1.49, 3.82, 43.09], [-1.49, 3.82, 41.1], [-3.27, 4.71, 41.1], [0.29, 2.93, 39.12], [-1.49, 3.82, 39.12], [-1.49, 3.82, 37.12], [-0.6, 5.6, 37.12], [-3.27, 4.71, 35.12], [-1.49, 3.82, 35.12], [-1.49, 3.82, 33.12], [-2.38, 2.04, 33.12], [-3.26, 4.72, 31.09], [-1.49, 3.82, 31.2], [-1.49, 3.82, 28.92], [-3.26, 4.75, 29.15], [-3.4, 4.8, 26.79], [-1.5, 3.78, 26.94], [-0.6, 5.6, 43.03], [1.18, 4.71, 43.09], [1.18, 4.71, 41.1], [-0.6, 5.6, 41.1], [-4.16, 7.38, 39.12], [1.18, 4.71, 39.12], [1.18, 4.71, 37.12], [2.07, 6.49, 37.12], [-0.6, 5.6, 35.12], [1.18, 4.71, 35.12], [1.18, 4.71, 33.12], [0.29, 2.93, 33.12], [-0.63, 5.58, 31.1], [1.17, 4.71, 31.2], [1.18, 4.66, 29.29], [-0.56, 5.55, 29.15], [-0.58, 5.75, 26.77], [1.79, 4.95, 26.11], [2.07, 6.49, 43.03], [-3.27, 9.16, 43.09], [-3.27, 9.16, 41.1], [2.08, 6.49, 41.1], [-1.49, 8.27, 39.12], [-3.27, 9.16, 39.12], [-3.27, 9.16, 37.12], [-5.95, 3.82, 37.12], [2.07, 6.49, 35.12], [-3.27, 9.16, 35.12], [-3.27, 9.16, 33.12], [-4.16, 7.38, 33.12], [2.07, 6.5, 31.15], [-3.27, 9.17, 31.2], [-3.29, 9.11, 29.24], [2.05, 6.42, 29.22], [2.17, 6.53, 27.31], [-3.2, 9.2, 27.47], [-2.38, 2.04, 43.03], [-0.6, 1.14, 43.09], [-0.6, 1.15, 41.1], [-2.38, 2.04, 41.1], [-5.95, 3.82, 39.12], [-0.6, 1.14, 39.12], [-0.6, 1.14, 37.12], [0.29, 2.93, 37.12], [-2.38, 2.04, 35.12], [-0.6, 1.14, 35.12], [-0.6, 1.14, 33.12], [2.07, 6.49, 33.12], [-2.38, 2.07, 31.11], [-0.61, 1.15, 31.18], [-0.62, 1.21, 29.13], [-2.39, 2.06, 29.22], [-2.66, 1.99, 26.85], [-0.66, 1.03, 27.29], [0.29, 2.93, 43.03], [-5.05, 5.6, 43.09], [-5.06, 5.6, 41.1], [0.29, 2.93, 41.1], [-3.27, 4.71, 39.12], [-5.05, 5.6, 39.12], [-5.05, 5.6, 37.12], [-4.16, 7.38, 37.12], [0.29, 2.93, 35.12], [-5.05, 5.6, 35.12], [-5.05, 5.6, 33.12], [-5.95, 3.82, 33.12], [0.27, 2.92, 31.12], [-5.06, 5.6, 31.2], [-5.06, 5.66, 29.01], [0.28, 2.96, 29.17], [0.15, 2.58, 26.7], [-5.19, 5.51, 27.11], [-4.16, 7.38, 43.03], [-2.38, 6.49, 43.09], [-2.38, 6.49, 41.1], [-4.16, 7.38, 41.1], [-0.6, 5.6, 39.12], [-2.38, 6.49, 39.12], [-2.38, 6.49, 37.12], [-1.49, 8.27, 37.12], [-4.16, 7.38, 35.12], [-2.38, 6.49, 35.12], [-2.38, 6.49, 33.12], [-3.27, 4.71, 33.12], [-4.16, 7.34, 31.14], [-2.37, 6.49, 31.18], [-2.41, 6.47, 29.04], [-4.2, 7.39, 29.27], [-3.67, 7.75, 26.42], [-2.28, 6.65, 27.13], [-5.95, 3.82, 43.03], [-4.16, 2.93, 43.09], [-4.16, 2.93, 41.1], [-5.94, 3.82, 41.1], [-2.38, 2.04, 39.12], [-4.16, 2.93, 39.12], [-4.16, 2.93, 37.12], [-3.27, 4.71, 37.12], [-5.95, 3.82, 35.12], [-4.16, 2.93, 35.12], [-4.16, 2.93, 33.12], [-1.49, 8.27, 33.12], [-5.93, 3.85, 31.12], [-4.16, 2.94, 31.18], [-4.11, 2.99, 29.15], [-5.95, 3.85, 29.25], [-5.98, 3.75, 27.34], [-4.25, 2.92, 27.3]], "relaxed_positions_A": [[-1.81, 3.57, 7.31], [-1.8, 5.35, 8.26], [-3.59, 5.36, 9.19], [-1.8, 3.57, 9.92], [-3.59, 3.56, 10.89], [-3.57, 5.35, 11.89], [-1.78, 3.56, 12.49], [-1.78, 5.35, 13.5], [-3.56, 5.35, 14.54], [-1.78, 3.56, 15.04], [-3.56, 3.56, 16.08], [-3.56, 5.35, 17.12], [-1.78, 3.56, 17.62], [-1.78, 5.35, 18.66], [-3.57, 5.35, 19.69], [-1.78, 3.57, 20.23], [-3.53, 3.68, 21.29], [-3.33, 5.44, 22.25], [-1.71, 3.61, 22.88], [-1.56, 5.36, 23.86], [-3.26, 5.71, 24.87], [-1.81, 7.14, 7.31], [-1.8, 8.92, 8.26], [-3.59, 8.92, 9.19], [-1.8, 7.14, 9.92], [-3.59, 7.13, 10.89], [-3.57, 8.91, 11.89], [-1.78, 7.13, 12.49], [-1.78, 8.91, 13.5], [-3.56, 8.91, 14.54], [-1.78, 7.13, 15.04], [-3.56, 7.13, 16.08], [-3.56, 8.91, 17.12], [-1.78, 7.13, 17.62], [-1.78, 8.91, 18.66], [-3.56, 8.92, 19.67], [-1.78, 7.13, 20.25], [-3.57, 7.15, 21.24], [-3.39, 8.93, 22.24], [-1.53, 7.17, 22.94], [-1.62, 8.98, 23.8], [-3.38, 8.91, 24.81], [-5.37, 3.57, 7.31], [-5.37, 5.35, 8.26], [-0.02, 1.79, 9.19], [-5.37, 3.57, 9.92], [3.54, 7.13, 10.89], [-0.0, 1.78, 11.89], [-5.34, 3.56, 12.49], [-5.35, 5.35, 13.5], [0.0, 1.78, 14.54], [-5.35, 3.56, 15.04], [0.0, 0.0, 16.08], [0.0, 1.78, 17.12], [-5.35, 3.56, 17.62], [-5.35, 5.35, 18.66], [0.01, 1.77, 19.65], [-5.33, 3.58, 20.31], [-7.16, 3.58, 21.24], [-0.09, 1.79, 22.17], [-5.13, 3.73, 23.1], [-5.19, 5.5, 24.15], [-0.02, 1.83, 24.73], [1.76, 3.57, 7.31], [1.76, 5.35, 8.26], [-0.02, 5.36, 9.19], [1.76, 3.57, 9.92], [-0.02, 3.56, 10.89], [-0.0, 5.35, 11.89], [-5.34, 7.13, 12.49], [1.78, 5.35, 13.5], [0.0, 5.35, 14.54], [1.78, 3.56, 15.04], [0.0, 3.56, 16.08], [0.0, 5.35, 17.12], [1.78, 3.56, 17.62], [1.78, 5.35, 18.66], [-0.0, 5.35, 19.68], [1.79, 3.57, 20.22], [0.0, 3.56, 21.23], [0.11, 5.32, 22.26], [-5.25, 7.09, 22.85], [1.9, 5.26, 23.88], [0.17, 5.59, 24.9], [1.76, 7.14, 7.31], [-1.8, 1.79, 8.26], [-0.02, 8.92, 9.19], [1.76, 7.14, 9.92], [-0.02, 7.13, 10.89], [-0.0, 8.91, 11.89], [1.78, 7.13, 12.49], [-1.78, 1.78, 13.5], [-3.56, 1.78, 14.54], [1.78, 7.13, 15.04], [0.0, 7.13, 16.08], [-3.56, 1.78, 17.12], [1.78, 7.13, 17.62], [-1.78, 1.78, 18.66], [-3.57, 1.74, 19.66], [1.78, 7.11, 20.25], [-0.01, 7.14, 21.27], [-3.48, 1.84, 22.22], [1.87, 7.09, 22.94], [-1.73, 1.81, 23.76], [-3.47, 1.75, 24.86], [-1.46, 8.28, 43.08], [0.32, 7.39, 43.14], [0.32, 7.39, 41.16], [-1.46, 8.28, 41.16], [2.11, 6.5, 39.18], [0.32, 7.39, 39.18], [0.32, 7.39, 37.18], [-2.35, 2.04, 37.18], [-1.46, 8.28, 35.18], [0.32, 7.39, 35.18], [0.32, 7.39, 33.18], [-0.57, 5.61, 33.18], [-1.46, 8.28, 31.16], [0.33, 7.38, 31.18], [0.35, 7.38, 29.18], [-1.46, 8.25, 29.24], [-1.49, 8.33, 27.43], [0.45, 7.34, 27.31], [-3.24, 4.71, 43.08], [-1.46, 3.82, 43.14], [-1.46, 3.82, 41.16], [-3.24, 4.72, 41.16], [0.32, 2.93, 39.18], [-1.46, 3.82, 39.18], [-1.46, 3.82, 37.18], [-0.57, 5.61, 37.18], [-3.24, 4.71, 35.18], [-1.46, 3.82, 35.18], [-1.46, 3.82, 33.18], [-2.35, 2.04, 33.18], [-3.24, 4.72, 31.18], [-1.45, 3.84, 31.17], [-1.45, 3.84, 29.24], [-3.23, 4.74, 29.1], [-3.27, 4.69, 26.52], [-1.64, 3.74, 25.86], [-0.57, 5.61, 43.08], [1.22, 4.71, 43.14], [1.21, 4.72, 41.16], [-0.57, 5.61, 41.16], [-4.13, 7.39, 39.18], [1.21, 4.71, 39.18], [1.21, 4.71, 37.18], [2.11, 6.5, 37.18], [-0.57, 5.61, 35.18], [1.21, 4.71, 35.18], [1.21, 4.71, 33.18], [0.32, 2.93, 33.18], [-0.58, 5.62, 31.18], [1.2, 4.71, 31.21], [1.22, 4.67, 29.34], [-0.53, 5.53, 29.07], [-0.47, 5.92, 26.72], [1.82, 3.72, 25.3], [2.11, 6.5, 43.08], [-3.24, 9.17, 43.14], [-3.24, 9.17, 41.16], [2.11, 6.5, 41.16], [-1.46, 8.28, 39.18], [-3.24, 9.17, 39.18], [-3.24, 9.17, 37.18], [-5.91, 3.82, 37.18], [2.11, 6.5, 35.18], [-3.24, 9.17, 35.18], [-3.24, 9.17, 33.18], [-4.13, 7.39, 33.18], [2.12, 6.52, 31.19], [-3.24, 9.17, 31.2], [-3.3, 9.09, 29.22], [2.08, 6.45, 29.23], [2.21, 6.65, 27.38], [-3.32, 9.14, 27.39], [-2.35, 2.04, 43.08], [-0.57, 1.15, 43.14], [-0.57, 1.15, 41.16], [-2.35, 2.04, 41.16], [-5.91, 3.82, 39.18], [-0.57, 1.15, 39.18], [-0.57, 1.15, 37.18], [0.32, 2.93, 37.18], [-2.35, 2.04, 35.18], [-0.57, 1.15, 35.18], [-0.57, 1.15, 33.18], [2.11, 6.5, 33.18], [-2.36, 2.04, 31.16], [-0.56, 1.17, 31.18], [-0.56, 1.27, 29.13], [-2.33, 2.1, 29.22], [-2.75, 1.94, 26.68], [-0.61, 1.11, 27.28], [0.32, 2.93, 43.08], [-5.02, 5.61, 43.14], [-5.02, 5.61, 41.16], [0.33, 2.93, 41.16], [-3.24, 4.71, 39.18], [-5.02, 5.61, 39.18], [-5.02, 5.61, 37.18], [-4.13, 7.39, 37.18], [0.32, 2.93, 35.18], [-5.02, 5.61, 35.18], [-5.02, 5.61, 33.18], [-5.91, 3.82, 33.18], [0.32, 2.92, 31.23], [-5.03, 5.6, 31.19], [-5.01, 5.64, 29.27], [0.35, 2.98, 29.08], [0.05, 2.58, 26.42], [-5.2, 5.03, 26.13], [-4.13, 7.39, 43.08], [-2.35, 6.5, 43.14], [-2.35, 6.5, 41.16], [-4.13, 7.39, 41.16], [-0.57, 5.61, 39.18], [-2.35, 6.5, 39.18], [-2.35, 6.5, 37.18], [-1.46, 8.28, 37.18], [-4.13, 7.39, 35.18], [-2.35, 6.5, 35.18], [-2.35, 6.5, 33.18], [-3.24, 4.71, 33.18], [-4.1, 7.37, 31.2], [-2.34, 6.48, 31.19], [-2.38, 6.46, 29.04], [-4.18, 7.35, 29.28], [-3.54, 7.43, 26.05], [-2.15, 6.62, 27.1], [-5.91, 3.82, 43.08], [-4.13, 2.93, 43.14], [-4.13, 2.93, 41.16], [-5.91, 3.82, 41.16], [-2.35, 2.04, 39.18], [-4.13, 2.93, 39.18], [-4.13, 2.93, 37.18], [-3.24, 4.71, 37.18], [-5.91, 3.82, 35.18], [-4.13, 2.93, 35.18], [-4.13, 2.93, 33.18], [-1.46, 8.28, 33.18], [-5.91, 3.82, 31.16], [-4.13, 2.95, 31.18], [-4.09, 2.99, 29.14], [-5.89, 3.89, 29.17], [-6.0, 3.67, 27.19], [-4.23, 2.9, 27.26]], "largest_force_eV_per_A": 0.078}, "notes_on_the_results": {"warnings": ["The joined cell has rearranged, moving an atom of H in LiH by 2.2 Å, and another search could end elsewhere.", "The crystals have begun to react or mix, and the values include that. These atoms have lost at least half of their shortest bonds to their own crystal, and are bonded to the other: 1 H of LiH (from Li to Hf)."]}, "run_times": ["structure search with the learned potential PET-MAD and D3 (249 atoms): 689 s on 16 vCPUs (AMD EPYC).", "r²SCAN+rVV10 potentials and edges of a bulk crystal in our DFT code, 2 runs (2 to 6 atoms): 4 to 5 s each on 16 vCPUs (AMD EPYC).", "HSE06 band edges of a bulk crystal in our DFT code, 2 runs (2 to 6 atoms): 6 to 7 s each on 16 vCPUs (AMD EPYC, Intel Xeon).", "r²SCAN+rVV10 relaxation of a slab in our DFT code, 3 runs (105 to 249 atoms): 70 to 1,656 s each on 16 vCPUs (AMD EPYC, Intel Xeon).", "r²SCAN+rVV10 single point of a slab in our DFT code, 3 runs (105 to 249 atoms): 33 to 377 s each on 16 vCPUs (AMD EPYC)."]}